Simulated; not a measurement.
{"formula": "Ba3Rh8B6", "space_group": "Fmmm", "property": "orbital make-up of the electronic states", "method": {"name": "r²SCAN, with Löwdin's projections of the states", "program": "our DFT code", "known_error": "In our tests on 61 crystals, our DFT code and VASP agreed within 0.05 eV on a centre and 1 point on a share nine times in ten, but another choice of orbitals often changes a share by 10 to 60% of itself, and typically moves a centre by 0.1 eV, or by 0.3 for an early metal's d and 0.7 for a metal's p."}, "notes": ["Our DFT code projects the states on free atoms' orbitals, made orthogonal by Löwdin's method, and our own script averages over energy, so counts and shares are approximate.", "A shell's centre is the mean energy of the middle 80% of its filled states, over all its element's atoms, and its marks are the means around their 10% and 90% points. Its count includes its share of the bonds, so a formally empty shell has one too.", "Energies are from the Fermi level, and states are counted down to −12 eV, or −17 for Ba 5p and B 2p. A shell may have gaps between its marks, so its centre is a mean and needn't be a level. Weight in a distant band can pull a mark far out, and the centre too.", "Densities of states are of both spins, and are converged to about 5%, except beside narrow peaks and in dips. Those at the Fermi level are averaged over about 0.1 eV, so beside a steep edge they take in its tail.", "The rest of the states lies in shells that aren't named, such as most elements' outer s, or in no orbital, as between the atoms. Most metals' empty p shells aren't projected on, so their neighbours' counts and shares take in part of that weight.", "The empty d shell of Ba is projected on for the shares, and not for the counts.", "The d shell of Ba is wide enough to take in part of the neighbours' states, so its weight at the Fermi level can be too high.", "These states are calculated without spin–orbit coupling, which would split Ba 5p."], "structure": {"cell": {"a": 5.666, "b": 10.258, "c": 17.171}, "sites": [["Ba", "4a", 0, 0, 0], ["Ba", "8i", 0, 0, 0.1853], ["Rh", "8f", 0.25, 0.25, 0.25], ["Rh", "8i", 0, 0, 0.4137], ["Rh", "16j", 0.25, 0.25, 0.0836], ["B", "8h", 0, 0.3378, 0], ["B", "16m", 0, 0.171, 0.3336]], "relaxed_in": "r²SCAN", "starting_structure": "a guess, made by putting other elements into another crystal's structure, and relaxing or resizing it with learned potentials"}, "values": {"filled_shells": {"Ba 5p": {"electrons_per_atom": 5.9, "centre_eV": -13.24, "lower_mark_eV": -14.3, "upper_mark_eV": -10.6}, "Rh 4d": {"electrons_per_atom": 8.3, "centre_eV": -3.01, "lower_mark_eV": -5.7, "upper_mark_eV": -1.4}, "B 2p": {"electrons_per_atom": 2.4, "centre_eV": -3.82, "lower_mark_eV": -6.5, "upper_mark_eV": -0.9}}, "states_at_the_fermi_level_per_eV_per_atom": 0.27, "mean_states_per_eV_per_atom_in_ranges_from_the_fermi_level": {"−1.5 to 0 eV": 0.48, "−0.3 to 0 eV": 0.34, "0 to 0.3 eV": 0.24, "0 to 1.5 eV": 0.36}, "shares_at_the_fermi_level_percent": {"Rh 4d": 46, "B 2p": 33, "Ba 5d": 9, "the rest": 12}, "states_at_the_fermi_level_per_eV_per_atom_of_its_element": {"Ba 5d": 0.13, "Rh 4d": 0.27, "B 2p": 0.25}}, "ground_state": {"method": "r²SCAN", "program": "our DFT code", "energy_above_hull_meV_per_atom": 0, "magnetic_order": "none"}, "notes_on_the_results": {"notes": ["Within 1.5 eV of the Fermi level the density of states, per eV and atom and averaged over about 0.1 eV, is highest (1.34) at the lower end of that range. Within 1.5 eV of the Fermi level it is lowest (0.17) at +0.55 eV."]}, "run_times": {"this_property": ["Our DFT code, r²SCAN single point with density of states, 2 runs (17 atoms, 8×8×8 k-mesh, 14×14×14 k-mesh for the density of states): 77 to 89 s each on 16 vCPUs (AMD EPYC).", "Of these, the runs added for the analysis of the shells (methods run: r²SCAN) used 24 vCPU-minutes.", "Of these, the runs added for the analysis of the Fermi level (methods run: r²SCAN) used 21 vCPU-minutes.", "A calculation may also rest on runs that weren't added for it."]}}